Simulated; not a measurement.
{"series": "Ordered monolayers: R = octyl; bare anatase TiO₂(101); 3.45 molecules per nm²", "what_changes": "the head", "about": "These values are gathered from the members' own records, and the series may have further members that aren't given here. A pair of members is compared in the methods that have both. The methods disagree on it if two put it in opposite orders, each by more than any stated margin, and it's otherwise too close to tell if one is within that margin. Signs are counted likewise. A percentage is null where the mean size is within the margin. Agreement between methods doesn't show that they're right.", "quantities": [{"quantity": "the energy of the equation, per molecule, in eV", "methods_and_checks": ["Plane-wave PAW DFT in VASP 6.6.1, at 0 K with no vibrations. rev-vdW-DF2 relaxed the structures, and r²SCAN+rVV10, optB88-vdW and BEEF-vdW are single points on those. These calculations missed our marks against measured monolayers, as their changes of work function are off by 69 to 87%, mostly too negative, and their energies are unchecked. A second, harder search of 55 random layers found a packing over 0.1 eV lower for 3 of them, by up to 0.3 eV (16%). It moved their changes of work function, which depend strongly on the packing, by about 0.14 eV (12%) on average, and by up to 1.6 eV."], "members": [{"member": "R–COOH → RCOO* + H*", "rev-vdW-DF2": -1.85, "r²SCAN+rVV10": -2.01, "optB88-vdW": -2.24, "BEEF-vdW": -1.45}, {"member": "R–OH → RO* + H*", "note": "Protons moved as it relaxed. In each cell the molecules have given none to the face, where by the equation they give 2. The values are of the relaxed structure.", "rev-vdW-DF2": -1.51, "r²SCAN+rVV10": -1.62, "optB88-vdW": -1.86, "BEEF-vdW": -1.22}, {"member": "R–PO(OH)₂ → RPO₃H* + H*", "rev-vdW-DF2": -2.73, "r²SCAN+rVV10": -2.95, "optB88-vdW": -3.15, "BEEF-vdW": -2.16}, {"member": "R–SH → RS* + H*", "note": "Protons moved as it relaxed. In each cell the molecules have given none to the face, where by the equation they give 2. The values are of the relaxed structure.", "rev-vdW-DF2": -1.34, "r²SCAN+rVV10": -1.41, "optB88-vdW": -1.69, "BEEF-vdW": -1.01}, {"member": "R–SO₃H → RSO₃* + H*", "rev-vdW-DF2": -2.35, "r²SCAN+rVV10": -2.57, "optB88-vdW": -2.77, "BEEF-vdW": -1.9}], "agreement": {"margin": 0.1, "all methods": {"on_each_member's_sign": {"agree": 5, "disagree": 0}, "on_each_pair's_order": {"agree": 10, "disagree": 0}}, "r²SCAN+rVV10 against rev-vdW-DF2": {"on_each_member's_sign": {"agree": 5, "disagree": 0}, "on_each_pair's_order": {"agree": 10, "disagree": 0}, "mean_difference": -0.156, "mean_absolute_difference_as_percent_of_the_mean_size": 8.0, "mean_absolute_difference_in_changes_between_members_as_percent_of_their_mean_size": 11.3}, "optB88-vdW against rev-vdW-DF2": {"on_each_member's_sign": {"agree": 5, "disagree": 0}, "on_each_pair's_order": {"agree": 10, "disagree": 0}, "mean_difference": -0.386, "mean_absolute_difference_as_percent_of_the_mean_size": 19.7, "mean_absolute_difference_in_changes_between_members_as_percent_of_their_mean_size": 5.8}, "BEEF-vdW against rev-vdW-DF2": {"on_each_member's_sign": {"agree": 5, "disagree": 0}, "on_each_pair's_order": {"agree": 10, "disagree": 0}, "mean_difference": 0.408, "mean_absolute_difference_as_percent_of_the_mean_size": 20.9, "mean_absolute_difference_in_changes_between_members_as_percent_of_their_mean_size": 18.8}}}, {"quantity": "the change of work function, in eV", "methods_and_checks": ["Plane-wave PAW DFT in VASP 6.6.1, at 0 K with no vibrations. rev-vdW-DF2 relaxed the structures, and r²SCAN+rVV10, optB88-vdW and BEEF-vdW are single points on those. These calculations missed our marks against measured monolayers, as their changes of work function are off by 69 to 87%, mostly too negative, and their energies are unchecked. A second, harder search of 55 random layers found a packing over 0.1 eV lower for 3 of them, by up to 0.3 eV (16%). It moved their changes of work function, which depend strongly on the packing, by about 0.14 eV (12%) on average, and by up to 1.6 eV."], "members": [{"member": "R–COOH → RCOO* + H*", "rev-vdW-DF2": -1.24, "r²SCAN+rVV10": -1.22, "optB88-vdW": -1.23, "BEEF-vdW": -1.15}, {"member": "R–OH → RO* + H*", "note": "Protons moved as it relaxed. In each cell the molecules have given none to the face, where by the equation they give 2. The values are of the relaxed structure.", "rev-vdW-DF2": -1.82, "r²SCAN+rVV10": -1.84, "optB88-vdW": -1.83, "BEEF-vdW": -1.81}, {"member": "R–PO(OH)₂ → RPO₃H* + H*", "rev-vdW-DF2": -1.39, "r²SCAN+rVV10": -1.36, "optB88-vdW": -1.39, "BEEF-vdW": -1.31}, {"member": "R–SH → RS* + H*", "note": "Protons moved as it relaxed. In each cell the molecules have given none to the face, where by the equation they give 2. The values are of the relaxed structure.", "rev-vdW-DF2": -1.54, "r²SCAN+rVV10": -1.57, "optB88-vdW": -1.55, "BEEF-vdW": -1.53}, {"member": "R–SO₃H → RSO₃* + H*", "rev-vdW-DF2": -0.85, "r²SCAN+rVV10": -0.8, "optB88-vdW": -0.84, "BEEF-vdW": -0.75}], "agreement": {"margin": 0.3, "all methods": {"on_each_member's_sign": {"agree": 5, "disagree": 0}, "on_each_pair's_order": {"agree": 6, "disagree": 0, "too_close_to_tell": 4}}, "r²SCAN+rVV10 against rev-vdW-DF2": {"on_each_member's_sign": {"agree": 5, "disagree": 0}, "on_each_pair's_order": {"agree": 6, "disagree": 0, "too_close_to_tell": 4}, "mean_difference": 0.01, "mean_absolute_difference_as_percent_of_the_mean_size": 2.2, "mean_absolute_difference_in_changes_between_members_as_percent_of_their_mean_size": 9.4}, "optB88-vdW against rev-vdW-DF2": {"on_each_member's_sign": {"agree": 5, "disagree": 0}, "on_each_pair's_order": {"agree": 6, "disagree": 0, "too_close_to_tell": 4}, "mean_difference": 0.0, "mean_absolute_difference_as_percent_of_the_mean_size": 0.6, "mean_absolute_difference_in_changes_between_members_as_percent_of_their_mean_size": 2.7}, "BEEF-vdW against rev-vdW-DF2": {"on_each_member's_sign": {"agree": 5, "disagree": 0}, "on_each_pair's_order": {"agree": 6, "disagree": 0, "too_close_to_tell": 4}, "mean_difference": 0.058, "mean_absolute_difference_as_percent_of_the_mean_size": 4.2, "mean_absolute_difference_in_changes_between_members_as_percent_of_their_mean_size": 11.6}}}]}